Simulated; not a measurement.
{"material": "P6₃/mmc Cr₂AlC(0001) on Pnma Ca₂Ge(011)", "family": "metals on semiconductors and insulators", "design": {"substrate": "Ca2Ge", "film": "Cr2AlC", "fit": 1}, "method": "One abrupt interface between two stoichiometric slabs in vacuum, at 0 K, with the film strained to the substrate. Indices are on the axes of each space group's standard setting. Each crystal was relaxed beforehand in r²SCAN+rVV10 in VASP. The learned potential PET-MAD ranked its faces and endings, and with D3 chose the arrangement, and but for magnetic metals and some other magnets set the film's thinning and inner displacements and each slab's far face, which DFT holds as they are. r²SCAN+rVV10 in our DFT code (PAW, 480 eV, dipole correction) relaxed up to 6 Å on each side of the interface, and the same atoms of each slab alone, for up to three pairs of endings. The values are those of the pair with the highest work of separation less the cost of its two cuts, which is the potential's less what the bare slabs gain in DFT. Band edges are those of the unstrained bulk crystals in HSE06, plus any spin–orbit shift from r²SCAN in VASP, lined up by the atoms' potentials in each slab's middle, and followed to the interface along any field there.", "check_against_measurements": {"summary": "The barriers were compared with published measurements on 249 pairs, whatever face was measured and with a pair's two barriers related by its measured gap, and were 0.45 eV off for electrons and 0.53 for holes (root mean square), with the largest misses on wide gaps. Their differences between two substrates under one metal beat predicting none, though for electrons only narrowly without the gaps of over 5 eV, but those between two metals on one substrate didn't: they were 0.44 eV off against 0.38, though 70% of those measured at 0.2 eV or more had the right sign. The works were compared with those of 62 pairs, mostly from liquid drops on ceramics or glass and then raised by 28% (the median by which the solid metals' calculated surface energies exceed their liquids' measured surface tensions), and were 0.76 J/m² too high on average, most of all on nitrides, SiC and diamond, and their differences were worse than predicting none (1.04 against 0.54 J/m²). The dipole is unchecked. Where two metals' barriers were calculated to differ by 0.65 eV or more, the measured difference was typically a third of that, so a ranking of metals is the calculation's, and may not hold in real contacts. The 25 electron barriers that were calculated at 0.6 eV or less, with 1.5 eV or more for holes, were 0.5 eV too low on average. About a fifth of the library was added after this comparison: most of its magnets, ordered alloys and semimetals, every crystal of over 24 atoms, and those with Pr, Nd or a noble gas. Eleven electron barriers with those metals, seven of them Cr's, were then 0.77 eV off, or 0.43 without Cr on BN, which was 2.2 eV too low. Three more were stopped unfinished.", "properties": {"electron barrier": {"bar": "missed, with an error in a change of substrate of 0.63 eV, against a bar of 0.40 and 1.31 for predicting no change", "least_change_taken_as_resolved": "0.65 eV"}, "hole barrier": {"bar": "missed, with an error in a change of substrate of 0.80 eV, against a bar of 0.40 and 1.71 for predicting no change", "least_change_taken_as_resolved": "0.8 eV"}}, "failed": {"a barrier's change between two metals on one substrate": "an error of 0.44 eV, against a bar of 0.40 and 0.38 for predicting no change", "work of separation": "an error in a change of 1.04 J/m², against a bar of 0.45 and 0.54 for predicting no change"}}, "known_limit": "Against measurements of liquid metals on crystals with a gap, this method's works of separation did worse than predicting no change. They are those of ideal, clean faces, and can be many times the measured ones, above all on diamond, SiC and nitrides.", "warnings": ["Cr₂AlC is taken to have no magnetic order, and so has no spin here, whether or not r²SCAN would give it a moment.", "Nothing tests how far the two crystals would react in time, or whether this interface could be grown. Other faces, endings or oxygen contents can give very different values."], "caution": "Some of these results are doubtful; see the notes after them.", "substrate": {"formula": "Ca2Ge", "space_group": "Pnma", "lattice_lengths_A": [7.615, 4.823, 8.999], "face": "(011)", "cells_in_the_ending": 1, "outer_planes_before_relaxing": "Ca₂, Ca₂Ge₂ at 1.1 Å, Ca₂Ge₂ at 2.5 Å", "on_the_relaxed_bare_face": "each element's outermost atom lies at a depth of 0.0 Å for Ca and 0.9 Å for Ge", "hse06_gap_eV": 0.69, "r2scan_rvv10_gap_without_spin_orbit_coupling_eV": 0.56, "spin_orbit_coupling_included": true, "bare_ionisation_energy_eV": 2.48, "bare_electron_affinity_eV": 1.79}, "film": {"formula": "Cr2AlC", "space_group": "P6_3/mmc", "lattice_lengths_A": [2.824, 2.824, 12.603], "face": "(0001)", "cells_in_the_ending": 1, "outer_planes_before_relaxing": "Cr, C at 1.1 Å, Cr at 2.1 Å", "on_the_relaxed_bare_face": "each element's outermost atom lies at a depth of 0.0 Å for Cr, 1.0 Å for C and 4.1 Å for Al", "note": "The lattice lengths are the unstrained crystal's, and the bare levels the strained film's.", "bare_work_function_eV": 4.69}, "fit": "11 cells of Cr₂AlC(0001) on 1 of Ca₂Ge(011), with [5-4-10] along [100], in 77.8 Å² and 160 atoms; the film is strained by +4.0% and −1.6% in the plane and −0.9% along its normal", "values": {"electron_barrier_eV": 0.69, "hole_barrier_eV": 0.0, "work_of_separation_J_per_m2": 2.25, "shortest_distance_across_A": 2.48, "interface_dipole_eV": 2.21}, "standard_errors": {"electron_barrier_eV": 0.2, "hole_barrier_eV": 0.2, "interface_dipole_eV": 0.2}, "definitions": {"electron_barrier_eV": "The substrate's conduction edge less the Fermi level.", "hole_barrier_eV": "The Fermi level less the substrate's valence edge.", "work_of_separation_J_per_m2": "The energy to part the interface into two relaxed slabs, with the film still strained.", "shortest_distance_across_A": "The shortest distance between an atom of the substrate and one of the film.", "interface_dipole_eV": "How far joining raises the film's levels against the substrate's, from where a common vacuum level puts them.", "standard_errors": "Rough allowances for tied endings, a field in a slab, charge in r²SCAN's bands or a semimetal's gap on the k-mesh. They aren't statistical, and leave out the method's own error."}, "search": ["the learned potential PET-MAD, with D3's dispersion, relaxed 32 placings of 2 pairs of endings, and has a work of separation of 2.31 J/m² for this one", "Ca₂Ge ends, before relaxing and in one cell of its face, in Ca₂, Ca₂Ge₂ at 1.1 Å, Ca₂Ge₂ at 2.5 Å", "Cr₂AlC ends, before relaxing and in one cell of its face, in Cr, C at 1.1 Å, Cr at 2.1 Å"], "other_endings": ["in the same DFT with Cr₂AlC ending in Al, Cr at 2.1 Å, which ranks 0.76 J/m² behind: electron barrier 0.53 eV, hole barrier 0.16 eV, dipole +2.23 eV and work of separation 1.45 J/m², with a bare work function of 4.54 eV for Cr₂AlC and Al–Ge nearest across (its joined cell's furthest atom, of Ca, moved 1.96 Å; less sure, for a rearranged joined cell)"], "bonding": "shortest distance across 2.48 Å (Cr–Ge, the film's atom first); contacts within 1.17 times their covalent radii and 0.7 Å of both atoms' shortest: Cr–Ge 7.7 per nm² at 2.48–2.69 Å, Cr–Ca 15.4 per nm² at 2.67–3.66 Å", "structure": {"cell_A": [[7.615, 0.0, 0.0], [0.0, 10.21, 0.0], [0.0, 0.0, 50.4]], "symbols": "Ca Ca Ca Ca Ge Ge Ge Ge Ca Ca Ca Ca Ca Ca Ca Ca Ge Ge Ge Ge Ca Ca Ca Ca Ca Ca Ca Ca Ge Ge Ge Ge Ca Ca Ca Ca Ca Ca Ca Ca Ge Ge Ge Ge Ca Ca Ca Ca Ca Ca Ca Ca Ge Ge Ge Ge Ca Ca Ca Ca Ca Ca Ca Ca Ge Ge Ge Ge Ca Ca Ca Ca Al Cr C Cr Al Cr C Cr Al Cr C Cr Al Cr C Cr Al Cr C Cr Al Cr C Cr Al Cr C Cr Al Cr C Cr Al Cr C Cr Al Cr C Cr Al Cr C Cr Al Cr C Cr Al Cr C Cr Al Cr C Cr Al Cr C Cr Al Cr C Cr Al Cr C Cr Al Cr C Cr Al Cr C Cr Al Cr C Cr Al Cr C Cr Al Cr C Cr", "substrate_atoms": 72, "positions_from_the_learned_potential_A": [[3.22, 3.78, 6.73], [0.57, 8.89, 6.74], [5.12, 6.64, 7.43], [6.3, 1.54, 7.43], [1.7, 1.37, 7.68], [2.11, 6.48, 7.68], [5.5, 4.05, 8.81], [5.92, 9.15, 8.82], [2.98, 9.11, 8.86], [0.83, 4.01, 8.86], [3.78, 2.02, 10.09], [0.03, 7.13, 10.09], [3.63, 5.88, 10.57], [0.18, 0.77, 10.57], [4.98, 8.99, 11.71], [6.44, 3.89, 11.71], [1.88, 3.68, 11.82], [1.93, 8.78, 11.82], [5.74, 6.45, 13.07], [5.68, 1.34, 13.07], [2.63, 1.13, 13.19], [1.17, 6.24, 13.19], [3.95, 4.22, 14.27], [7.47, 9.32, 14.27], [3.67, 8.19, 14.88], [0.14, 3.08, 14.88], [4.98, 1.06, 15.96], [6.44, 6.17, 15.96], [1.88, 5.95, 16.07], [1.93, 0.85, 16.07], [5.74, 8.73, 17.32], [5.68, 3.62, 17.32], [2.63, 3.41, 17.44], [1.17, 8.52, 17.44], [3.95, 6.5, 18.52], [7.47, 1.39, 18.52], [3.67, 0.25, 19.13], [0.14, 5.36, 19.13], [4.98, 3.34, 20.21], [6.44, 8.44, 20.21], [1.88, 8.23, 20.32], [1.93, 3.13, 20.32], [5.74, 0.8, 21.57], [5.68, 5.9, 21.57], [2.63, 5.69, 21.69], [1.17, 0.58, 21.69], [3.95, 8.77, 22.77], [7.47, 3.67, 22.77], [3.67, 2.53, 23.38], [0.14, 7.64, 23.38], [4.98, 5.62, 24.46], [6.44, 0.51, 24.46], [1.88, 0.3, 24.58], [1.93, 5.41, 24.58], [5.74, 3.07, 25.82], [5.68, 8.18, 25.82], [2.75, 7.96, 25.94], [1.05, 2.84, 25.93], [4.01, 0.83, 27.02], [7.41, 5.96, 27.05], [3.6, 4.75, 27.27], [0.18, 9.87, 27.38], [4.19, 7.31, 30.39], [7.35, 2.25, 30.4], [2.05, 2.54, 28.61], [1.8, 7.68, 28.66], [6.33, 5.12, 31.1], [5.29, 0.14, 31.04], [2.46, 0.05, 30.39], [1.54, 5.12, 30.32], [4.19, 3.03, 30.52], [7.38, 8.06, 30.72], [0.31, 9.62, 43.67], [6.77, 0.63, 41.51], [6.31, 9.29, 40.47], [0.31, 9.59, 39.4], [6.76, 0.62, 37.32], [0.3, 9.64, 35.28], [6.29, 9.3, 34.19], [6.77, 0.57, 33.06], [2.38, 1.26, 43.67], [1.23, 2.49, 41.51], [0.77, 0.93, 40.47], [2.39, 1.23, 39.4], [1.23, 2.45, 37.3], [2.42, 1.25, 35.21], [0.77, 0.96, 34.15], [1.3, 2.48, 33.12], [5.15, 0.34, 43.67], [4.0, 1.56, 41.51], [3.54, 0.01, 40.47], [5.16, 0.3, 39.4], [4.01, 1.53, 37.31], [5.16, 0.32, 35.21], [3.53, 10.2, 34.13], [4.05, 1.48, 33.03], [1.69, 4.05, 43.67], [0.53, 5.28, 41.51], [0.08, 3.72, 40.47], [1.7, 4.02, 39.4], [0.55, 5.22, 37.32], [1.69, 4.01, 35.19], [0.1, 3.71, 34.1], [0.45, 5.33, 33.1], [4.46, 3.12, 43.67], [3.3, 4.35, 41.51], [2.84, 2.79, 40.47], [4.46, 3.09, 39.4], [3.32, 4.3, 37.3], [4.49, 3.06, 35.17], [2.89, 2.78, 34.1], [3.28, 4.37, 33.11], [7.23, 2.19, 43.67], [6.07, 3.42, 41.51], [5.61, 1.86, 40.47], [7.23, 2.16, 39.4], [6.08, 3.37, 37.3], [7.22, 2.16, 35.17], [5.64, 1.86, 34.06], [6.08, 3.51, 33.07], [1.0, 6.83, 43.67], [7.46, 8.06, 41.51], [7.0, 6.5, 40.47], [1.0, 6.8, 39.4], [7.46, 8.03, 37.33], [1.03, 6.76, 35.28], [6.98, 6.51, 34.24], [7.52, 8.08, 33.33], [3.77, 5.91, 43.67], [2.61, 7.13, 41.51], [2.15, 5.58, 40.47], [3.77, 5.87, 39.4], [2.64, 7.09, 37.33], [3.77, 5.88, 35.21], [2.14, 5.57, 34.14], [2.55, 7.15, 33.15], [6.54, 4.98, 43.67], [5.38, 6.2, 41.51], [4.92, 4.65, 40.47], [6.54, 4.95, 39.4], [5.38, 6.16, 37.32], [6.54, 4.92, 35.23], [4.9, 4.66, 34.14], [5.42, 6.2, 33.12], [3.08, 8.69, 43.67], [1.92, 9.92, 41.51], [1.46, 8.36, 40.47], [3.08, 8.66, 39.4], [1.94, 9.89, 37.32], [3.13, 8.66, 35.24], [1.5, 8.36, 34.29], [1.85, 9.88, 33.2], [5.85, 7.76, 43.67], [4.69, 8.99, 41.51], [4.23, 7.43, 40.47], [5.85, 7.73, 39.4], [4.71, 8.97, 37.32], [5.79, 7.74, 35.25], [4.21, 7.43, 34.12], [4.7, 9.01, 33.07]], "relaxed_positions_A": [[3.22, 3.78, 6.73], [0.57, 8.89, 6.74], [5.12, 6.64, 7.43], [6.3, 1.54, 7.43], [1.7, 1.37, 7.68], [2.11, 6.48, 7.68], [5.5, 4.05, 8.81], [5.92, 9.15, 8.82], [2.98, 9.11, 8.86], [0.83, 4.01, 8.86], [3.78, 2.02, 10.09], [0.03, 7.13, 10.09], [3.63, 5.88, 10.57], [0.18, 0.77, 10.57], [4.98, 8.99, 11.71], [6.44, 3.89, 11.71], [1.88, 3.68, 11.82], [1.93, 8.78, 11.82], [5.74, 6.45, 13.07], [5.68, 1.34, 13.07], [2.63, 1.13, 13.19], [1.17, 6.24, 13.19], [3.95, 4.22, 14.27], [7.47, 9.32, 14.27], [3.67, 8.19, 14.88], [0.14, 3.08, 14.88], [4.98, 1.06, 15.96], [6.44, 6.17, 15.96], [1.88, 5.95, 16.07], [1.93, 0.85, 16.07], [5.74, 8.73, 17.32], [5.68, 3.62, 17.32], [2.63, 3.41, 17.44], [1.17, 8.52, 17.44], [3.95, 6.5, 18.52], [7.47, 1.39, 18.52], [3.67, 0.25, 19.13], [0.14, 5.36, 19.13], [4.98, 3.34, 20.21], [6.44, 8.44, 20.21], [1.88, 8.23, 20.32], [1.93, 3.13, 20.32], [5.74, 0.8, 21.57], [5.68, 5.9, 21.57], [2.63, 5.69, 21.69], [1.17, 0.58, 21.69], [3.95, 8.77, 22.77], [7.47, 3.67, 22.77], [3.67, 2.53, 23.38], [0.14, 7.64, 23.38], [4.98, 5.62, 24.46], [6.44, 0.51, 24.46], [1.88, 0.3, 24.58], [1.93, 5.41, 24.58], [5.74, 3.07, 25.82], [5.68, 8.18, 25.82], [2.74, 7.95, 25.93], [1.05, 2.84, 25.92], [4.01, 0.83, 27.02], [7.4, 5.95, 27.06], [3.61, 4.73, 27.29], [0.19, 9.86, 27.37], [4.16, 7.3, 30.45], [7.31, 2.25, 30.42], [2.02, 2.51, 28.64], [1.81, 7.67, 28.69], [6.3, 5.1, 31.13], [5.28, 0.16, 31.1], [2.45, 0.04, 30.41], [1.53, 5.1, 30.32], [4.14, 3.01, 30.57], [7.33, 8.02, 30.69], [0.31, 9.63, 43.66], [6.77, 0.64, 41.5], [6.31, 9.3, 40.46], [0.31, 9.6, 39.39], [6.77, 0.62, 37.33], [0.3, 9.65, 35.31], [6.29, 9.31, 34.23], [6.78, 0.57, 33.11], [2.39, 1.27, 43.66], [1.23, 2.5, 41.5], [0.77, 0.94, 40.46], [2.39, 1.24, 39.39], [1.24, 2.44, 37.3], [2.41, 1.27, 35.23], [0.78, 0.97, 34.16], [1.31, 2.49, 33.12], [5.16, 0.35, 43.66], [4.0, 1.57, 41.5], [3.54, 0.02, 40.46], [5.16, 0.31, 39.39], [4.01, 1.53, 37.32], [5.16, 0.33, 35.25], [3.54, 10.2, 34.17], [4.05, 1.47, 33.1], [1.7, 4.06, 43.66], [0.54, 5.29, 41.5], [0.08, 3.73, 40.46], [1.7, 4.03, 39.39], [0.55, 5.21, 37.33], [1.69, 4.02, 35.21], [0.09, 3.73, 34.11], [0.46, 5.34, 33.14], [4.46, 3.13, 43.66], [3.31, 4.36, 41.5], [2.85, 2.8, 40.46], [4.47, 3.1, 39.39], [3.32, 4.29, 37.3], [4.49, 3.08, 35.19], [2.91, 2.77, 34.12], [3.27, 4.37, 33.16], [7.23, 2.2, 43.66], [6.08, 3.43, 41.5], [5.62, 1.87, 40.46], [7.24, 2.17, 39.39], [6.09, 3.36, 37.31], [7.23, 2.19, 35.18], [5.64, 1.86, 34.1], [6.08, 3.49, 33.12], [1.0, 6.84, 43.66], [7.46, 8.07, 41.5], [7.0, 6.51, 40.46], [1.01, 6.81, 39.39], [7.46, 8.02, 37.34], [1.01, 6.78, 35.31], [6.98, 6.52, 34.24], [7.54, 8.11, 33.35], [3.77, 5.92, 43.66], [2.62, 7.14, 41.5], [2.16, 5.59, 40.46], [3.78, 5.88, 39.39], [2.65, 7.07, 37.33], [3.77, 5.89, 35.23], [2.12, 5.58, 34.16], [2.54, 7.15, 33.18], [6.54, 4.99, 43.66], [5.38, 6.21, 41.5], [4.93, 4.66, 40.46], [6.55, 4.96, 39.39], [5.39, 6.15, 37.32], [6.53, 4.95, 35.26], [4.92, 4.66, 34.16], [5.42, 6.2, 33.16], [3.08, 8.7, 43.66], [1.92, 9.93, 41.5], [1.46, 8.37, 40.46], [3.08, 8.67, 39.39], [1.95, 9.88, 37.33], [3.13, 8.67, 35.27], [1.5, 8.35, 34.34], [1.85, 9.87, 33.25], [5.85, 7.77, 43.66], [4.69, 9.0, 41.5], [4.23, 7.44, 40.46], [5.85, 7.74, 39.39], [4.72, 8.96, 37.34], [5.8, 7.75, 35.26], [4.21, 7.43, 34.13], [4.7, 9.0, 33.13]], "largest_force_eV_per_A": 0.049}, "notes_on_the_results": {"warnings": ["The Fermi level has reached r²SCAN's own valence band, whose carriers hold it back, so the barriers are less sure. The edges are read just behind the relaxed atoms.", "The joined cell has rearranged, moving an atom of Ca in Ca₂Ge by 2.0 Å, and another search could end elsewhere."]}, "run_times": ["structure search with the learned potential PET-MAD and D3 (160 atoms): 152 s on 16 vCPUs (Intel Xeon).", "r²SCAN+rVV10 potentials and edges of a bulk crystal in our DFT code (12 atoms): 6 s on 16 vCPUs (AMD EPYC).", "HSE06 band edges of a bulk crystal in our DFT code (12 atoms): 10 s on 16 vCPUs (AMD EPYC).", "r²SCAN+rVV10 relaxation of a slab in our DFT code, 5 runs (72 to 160 atoms): 28 to 457 s each on 16 vCPUs (Intel Xeon).", "r²SCAN+rVV10 single point of a slab in our DFT code, 5 runs (72 to 160 atoms): 32 to 1,229 s each on 16 vCPUs (AMD EPYC, Intel Xeon)."]}